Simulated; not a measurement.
{"material": "I4/mmm Bi₂O₂Se(103) on F-43m SiGe(110)", "family": "junctions of semiconductors and insulators", "design": {"substrate": "SiGe", "film": "Bi2O2Se", "fit": 1}, "method": "One abrupt interface between two stoichiometric slabs in vacuum, at 0 K, with the film strained to the substrate. Indices are on the axes of each space group's standard setting. Each crystal was relaxed beforehand in r²SCAN+rVV10 in VASP. The learned potential PET-MAD ranked its faces and endings, and with D3 chose the arrangement, and but for magnetic metals and some other magnets set the film's thinning and inner displacements and each slab's far face, which DFT holds as they are. r²SCAN+rVV10 in our DFT code (PAW, 480 eV, dipole correction) relaxed up to 6 Å on each side of the interface, and the same atoms of each slab alone, for up to three pairs of endings. The values are those of the pair with the highest work of separation less the cost of its two cuts, which is the potential's less what the bare slabs gain in DFT. Band edges are those of the unstrained bulk crystals in HSE06, plus any spin–orbit shift, lined up by the atoms' potentials in each slab's middle, and followed to the interface along any field there. The spin–orbit shifts of Bi₂O₂Se are HSE06's own, on that build. They're how far the whole zone's edges move, against the mean potential, when the coupling is turned on. The spin–orbit shifts of SiGe are from r²SCAN in VASP.", "check_against_measurements": {"summary": "The valence offsets were compared with published measurements on 103 pairs, whatever face was measured, and the conduction offsets on 40, many of them derived from measured gaps. They were 0.91 and 0.93 eV off (root mean square). Half of the valence offsets were within 0.38 eV, but 19 missed by over 1 eV, and the worst by 3.9 eV. Sorted afterwards, those with a face that is said to be made neutral by a partly filled plane, or with a warning of a field, did no better than predicting no change, and those with a gap of over 6 eV were about 1.2 eV off. The work and the dipole are unchecked. About a fifth of the library was added after this comparison: most of its magnets, ordered alloys and semimetals, every crystal of over 24 atoms, and those with Pr, Nd or a noble gas.", "properties": {"valence offset": {"bar": "missed, with a mean error in a change of 0.92 eV, against a bar of 0.35 and 1.76 for predicting no change", "least_change_taken_as_resolved": "0.95 eV"}, "conduction offset": {"bar": "missed, with a mean error in a change of 0.70 eV, against a bar of 0.35 and 1.42 for predicting no change", "least_change_taken_as_resolved": "0.95 eV"}}}, "known_limit": "Our DFT code often warns that a k-mesh, which is shifted off Γ, lacks the crystal's symmetry. For 107 bulk crystals with that warning, the HSE06 gaps were within 0.1 eV of VASP's. Its effect on the slabs is untested.", "warnings": ["Nothing tests how far the two crystals would react in time, or whether this interface could be grown. Other faces, endings or oxygen contents can give very different values."], "caution": "Some of these results are doubtful; see the notes after them.", "substrate": {"formula": "SiGe", "space_group": "F-43m", "lattice_lengths_A": [5.53, 5.53, 5.53], "face": "(110)", "cells_in_the_ending": 1, "outer_planes_before_relaxing": "SiGe, SiGe at 2.0 Å", "on_the_relaxed_bare_face": "each element's outermost atom lies at a depth of 0.0 Å for Ge and 0.8 Å for Si", "hse06_gap_eV": 1.01, "r2scan_rvv10_gap_without_spin_orbit_coupling_eV": 0.72, "spin_orbit_coupling_included": true, "bare_ionisation_energy_eV": 5.12, "bare_electron_affinity_eV": 4.11}, "film": {"formula": "Bi2O2Se", "space_group": "I4/mmm", "lattice_lengths_A": [3.884, 3.884, 12.224], "face": "(103)", "cells_in_the_ending": 1, "outer_planes_before_relaxing": "O, BiSe at 0.6 Å, Bi at 0.9 Å, O at 1.4 Å", "on_the_relaxed_bare_face": "each element's outermost atom lies at a depth of 0.0 Å for O, 0.6 Å for Bi and 0.9 Å for Se", "note": "The lattice lengths are the unstrained crystal's, and the bare levels the strained film's.", "hse06_gap_eV": 0.86, "r2scan_rvv10_gap_without_spin_orbit_coupling_eV": 0.85, "spin_orbit_coupling_included": true, "bare_ionisation_energy_eV": 5.5, "bare_electron_affinity_eV": 4.64}, "fit": "2 cells of Bi₂O₂Se(103) on 3 of SiGe(110), with [010] along [1-10], in 64.9 Å² and 158 atoms; the film is strained by +0.7% and −1.8% in the plane and +1.3% along its normal", "values": {"valence_offset_eV": null, "conduction_offset_eV": null, "work_of_separation_J_per_m2": 1.54, "shortest_distance_across_A": 1.68, "interface_dipole_eV": null, "alignment": null}, "standard_errors": {"valence_offset_eV": null, "conduction_offset_eV": null, "interface_dipole_eV": null}, "definitions": {"valence_offset_eV": "The film's valence edge less the substrate's.", "conduction_offset_eV": "The film's conduction edge less the substrate's.", "work_of_separation_J_per_m2": "The energy to part the interface into two relaxed slabs, with the film still strained.", "shortest_distance_across_A": "The shortest distance between an atom of the substrate and one of the film.", "interface_dipole_eV": "How far joining raises the film's levels against the substrate's, from where a common vacuum level puts them.", "standard_errors": "Rough allowances for tied endings, a field in a slab, charge in r²SCAN's bands or a semimetal's gap on the k-mesh. They aren't statistical, and leave out the method's own error."}, "search": ["the learned potential PET-MAD, with D3's dispersion, relaxed 32 placings, and has a work of separation of 1.49 J/m² for this one", "SiGe ends, before relaxing and in one cell of its face, in SiGe, SiGe at 2.0 Å", "Bi₂O₂Se ends, before relaxing and in one cell of its face, in O, BiSe at 0.6 Å, Bi at 0.9 Å, O at 1.4 Å", "the far face of SiGe, away from the interface, is capped with hydrogen, which the count of atoms includes"], "other_endings": [], "bonding": "shortest distance across 1.68 Å (O–Si, the film's atom first); contacts within 1.17 times their covalent radii and 0.7 Å of both atoms' shortest: O–Si 1.5 per nm² at 1.68 Å, O–Ge 1.5 per nm² at 1.87 Å, Se–Si 1.5 per nm² at 2.32 Å, Bi–Si 1.5 per nm² at 2.78 Å, Bi–Ge 3.1 per nm² at 2.82–3.13 Å", "structure": {"cell_A": [[3.911, 0.0, 0.0], [0.0, 16.591, 0.0], [0.0, 0.0, 60.48]], "symbols": "Ge Si Ge Si Ge Si Ge Si Ge Si Ge Si Ge Si Ge Si Ge Si Ge Si Ge Si Ge Si H H Ge Si Ge Si Ge Si Ge Si Ge Si Ge Si Ge Si Ge Si Ge Si Ge Si Ge Si Ge Si H H Ge Si Ge Si Ge Si Ge Si Ge Si Ge Si Ge Si Ge Si Ge Si Ge Si Ge Si Ge Si H H O Bi Se Bi O O Bi Se Bi O O Bi Se Bi O O Bi Se Bi O O Bi Se Bi O O Bi Se Bi O O Bi Se Bi O O Bi Se Bi O O Bi Se Bi O O Bi Se Bi O O Bi Se Bi O O Bi Se Bi O O Bi Se Bi O O Bi Se Bi O O Bi Se Bi O O Bi Se Bi O", "substrate_atoms": 78, "positions_from_the_learned_potential_A": [[1.96, 2.75, 8.41], [0.01, 1.4, 8.39], [0.01, 0.0, 10.33], [1.96, 4.15, 10.33], [1.96, 2.77, 12.28], [0.0, 1.38, 12.28], [0.0, 0.0, 14.24], [1.96, 4.15, 14.24], [1.96, 2.77, 16.19], [0.0, 1.38, 16.19], [0.0, 5.53, 18.15], [1.96, 4.15, 18.15], [1.96, 2.77, 20.1], [0.0, 1.38, 20.1], [0.0, 0.0, 22.06], [1.96, 4.15, 22.06], [1.96, 2.77, 24.01], [0.0, 1.38, 24.01], [3.91, 0.01, 26.01], [1.96, 4.11, 25.97], [1.97, 2.78, 27.97], [0.02, 1.39, 28.01], [3.84, 16.57, 29.98], [1.94, 4.21, 29.9], [1.96, 3.64, 7.16], [0.01, 0.52, 7.19], [1.96, 8.28, 8.41], [0.01, 6.93, 8.39], [0.01, 5.53, 10.33], [1.96, 9.68, 10.33], [1.96, 8.3, 12.28], [0.0, 6.91, 12.28], [0.0, 5.53, 14.24], [1.96, 9.68, 14.24], [1.96, 8.3, 16.19], [0.0, 6.91, 16.19], [0.0, 11.06, 18.15], [1.96, 9.68, 18.15], [1.96, 8.3, 20.1], [0.0, 6.91, 20.1], [0.0, 5.53, 22.06], [1.96, 9.68, 22.06], [1.96, 8.3, 24.01], [0.0, 6.91, 24.01], [0.0, 5.48, 25.92], [1.95, 9.72, 25.93], [1.97, 8.27, 27.8], [0.01, 6.92, 27.8], [3.89, 5.65, 29.78], [1.94, 9.64, 29.73], [1.96, 9.17, 7.16], [0.01, 6.05, 7.19], [1.96, 13.81, 8.41], [0.01, 12.46, 8.39], [0.01, 11.06, 10.33], [1.96, 15.21, 10.33], [1.96, 13.83, 12.28], [0.0, 12.44, 12.28], [0.0, 11.06, 14.24], [1.96, 15.21, 14.24], [1.96, 13.83, 16.19], [0.0, 12.44, 16.19], [0.0, 16.59, 18.15], [1.96, 15.21, 18.15], [1.96, 13.83, 20.1], [0.0, 12.44, 20.1], [0.0, 11.06, 22.06], [1.96, 15.21, 22.06], [1.96, 13.83, 24.01], [0.0, 12.44, 24.01], [3.9, 11.1, 25.98], [1.95, 15.2, 26.01], [1.93, 13.8, 27.99], [3.89, 12.41, 28.01], [3.89, 11.04, 29.94], [1.91, 15.15, 30.0], [1.96, 14.7, 7.16], [0.01, 11.58, 7.19], [3.63, 12.34, 53.32], [3.64, 10.14, 52.75], [1.76, 7.7, 52.47], [1.47, 13.23, 52.47], [1.71, 11.06, 51.94], [3.7, 9.85, 50.55], [3.71, 7.58, 50.09], [3.82, 13.27, 49.92], [1.73, 10.72, 49.64], [1.76, 8.52, 49.12], [3.73, 7.17, 47.74], [1.78, 13.22, 47.15], [3.73, 10.64, 47.02], [1.78, 8.12, 46.89], [1.78, 5.84, 46.31], [1.77, 12.83, 44.89], [1.78, 10.58, 44.3], [3.73, 8.01, 44.18], [3.73, 13.78, 44.05], [3.73, 11.5, 43.46], [1.77, 10.2, 42.04], [1.78, 7.95, 41.45], [1.77, 13.67, 41.33], [3.73, 11.15, 41.2], [3.73, 8.87, 40.61], [1.77, 7.57, 39.19], [3.73, 13.61, 38.6], [1.77, 11.04, 38.48], [3.73, 8.51, 38.35], [3.73, 6.24, 37.76], [3.73, 13.22, 36.35], [3.74, 10.67, 35.55], [1.79, 8.46, 35.62], [3.74, 5.95, 35.53], [1.78, 11.88, 34.74], [3.75, 10.45, 33.38], [3.84, 7.49, 31.9], [1.91, 5.72, 33.04], [1.77, 11.24, 32.53], [1.92, 8.68, 31.09], [1.68, 4.05, 53.32], [1.69, 1.84, 52.75], [3.71, 16.0, 52.47], [3.42, 4.94, 52.47], [3.66, 2.76, 51.94], [1.74, 1.55, 50.55], [1.76, 15.88, 50.09], [1.86, 4.97, 49.92], [3.69, 2.42, 49.64], [3.72, 0.22, 49.12], [1.77, 15.46, 47.74], [3.73, 4.92, 47.15], [1.77, 2.34, 47.02], [3.73, 16.41, 46.89], [3.73, 14.14, 46.31], [3.73, 4.54, 44.89], [3.73, 2.29, 44.3], [1.77, 16.3, 44.18], [1.78, 5.48, 44.05], [1.78, 3.21, 43.46], [3.73, 1.9, 42.04], [3.73, 16.25, 41.45], [3.73, 5.37, 41.33], [1.78, 2.85, 41.2], [1.78, 0.57, 40.61], [3.73, 15.86, 39.19], [1.78, 5.32, 38.6], [3.73, 2.74, 38.48], [1.78, 0.22, 38.35], [1.78, 14.53, 37.76], [1.79, 5.01, 36.36], [1.77, 2.87, 35.68], [3.67, 0.06, 35.2], [1.78, 13.95, 35.55], [3.73, 3.74, 35.0], [1.78, 2.37, 33.4], [1.56, 0.23, 33.06], [2.39, 14.05, 31.98], [3.28, 3.38, 32.19], [3.72, 0.9, 31.6]], "relaxed_positions_A": [[1.96, 2.75, 8.41], [0.01, 1.4, 8.39], [0.01, 0.0, 10.33], [1.96, 4.15, 10.33], [1.96, 2.77, 12.28], [0.0, 1.38, 12.28], [0.0, 0.0, 14.24], [1.96, 4.15, 14.24], [1.96, 2.77, 16.19], [0.0, 1.38, 16.19], [0.0, 5.53, 18.15], [1.96, 4.15, 18.15], [1.96, 2.77, 20.1], [0.0, 1.38, 20.1], [0.0, 0.0, 22.06], [1.96, 4.15, 22.06], [1.96, 2.77, 24.01], [0.0, 1.38, 24.01], [3.9, 0.01, 26.02], [1.95, 4.11, 25.97], [1.96, 2.79, 27.99], [0.01, 1.4, 28.02], [3.85, 16.55, 29.99], [1.94, 4.24, 29.9], [1.96, 3.64, 7.16], [0.01, 0.52, 7.19], [1.96, 8.28, 8.41], [0.01, 6.93, 8.39], [0.01, 5.53, 10.33], [1.96, 9.68, 10.33], [1.96, 8.3, 12.28], [0.0, 6.91, 12.28], [0.0, 5.53, 14.24], [1.96, 9.68, 14.24], [1.96, 8.3, 16.19], [0.0, 6.91, 16.19], [0.0, 11.06, 18.15], [1.96, 9.68, 18.15], [1.96, 8.3, 20.1], [0.0, 6.91, 20.1], [0.0, 5.53, 22.06], [1.96, 9.68, 22.06], [1.96, 8.3, 24.01], [0.0, 6.91, 24.01], [-0.0, 5.47, 25.91], [1.95, 9.72, 25.93], [1.96, 8.27, 27.79], [0.01, 6.92, 27.77], [3.9, 5.68, 29.77], [1.93, 9.63, 29.71], [1.96, 9.17, 7.16], [0.01, 6.05, 7.19], [1.96, 13.81, 8.41], [0.01, 12.46, 8.39], [0.01, 11.06, 10.33], [1.96, 15.21, 10.33], [1.96, 13.83, 12.28], [0.0, 12.44, 12.28], [0.0, 11.06, 14.24], [1.96, 15.21, 14.24], [1.96, 13.83, 16.19], [0.0, 12.44, 16.19], [0.0, 16.59, 18.15], [1.96, 15.21, 18.15], [1.96, 13.83, 20.1], [0.0, 12.44, 20.1], [0.0, 11.06, 22.06], [1.96, 15.21, 22.06], [1.96, 13.83, 24.01], [0.0, 12.44, 24.01], [3.9, 11.1, 25.98], [1.95, 15.2, 26.02], [1.93, 13.8, 27.98], [3.88, 12.41, 28.01], [3.88, 11.04, 29.95], [1.91, 15.13, 30.01], [1.96, 14.7, 7.16], [0.01, 11.58, 7.19], [3.66, 12.36, 53.33], [3.67, 10.16, 52.76], [1.78, 7.72, 52.48], [1.49, 13.25, 52.48], [1.73, 11.08, 51.95], [3.72, 9.87, 50.56], [3.74, 7.6, 50.1], [3.84, 13.29, 49.93], [1.75, 10.74, 49.65], [1.79, 8.54, 49.13], [3.75, 7.19, 47.75], [1.8, 13.24, 47.16], [3.75, 10.66, 47.03], [1.8, 8.14, 46.9], [1.8, 5.86, 46.32], [1.8, 12.85, 44.9], [1.8, 10.61, 44.31], [3.75, 8.03, 44.19], [3.76, 13.8, 44.06], [3.76, 11.52, 43.47], [1.8, 10.22, 42.05], [1.8, 7.97, 41.46], [1.8, 13.69, 41.34], [3.76, 11.17, 41.21], [3.76, 8.89, 40.62], [1.8, 7.59, 39.2], [3.76, 13.64, 38.61], [1.8, 11.06, 38.49], [3.76, 8.53, 38.36], [3.76, 6.26, 37.77], [3.76, 13.24, 36.36], [3.77, 10.73, 35.52], [1.82, 8.48, 35.69], [3.74, 5.98, 35.53], [1.82, 11.9, 34.76], [3.79, 10.47, 33.38], [3.84, 7.53, 31.89], [1.92, 5.75, 33.05], [1.82, 11.24, 32.47], [1.93, 8.7, 31.1], [1.7, 4.07, 53.33], [1.71, 1.87, 52.76], [3.74, 16.02, 52.48], [3.45, 4.96, 52.48], [3.69, 2.78, 51.95], [1.77, 1.57, 50.56], [1.78, 15.9, 50.1], [1.89, 4.99, 49.93], [3.71, 2.44, 49.65], [3.74, 0.24, 49.13], [1.8, 15.49, 47.75], [3.76, 4.94, 47.16], [1.8, 2.37, 47.03], [3.76, 16.43, 46.9], [3.76, 14.16, 46.32], [3.75, 4.56, 44.9], [3.76, 2.31, 44.31], [1.8, 16.32, 44.19], [1.8, 5.5, 44.06], [1.8, 3.23, 43.47], [3.75, 1.93, 42.05], [3.76, 16.27, 41.46], [3.75, 5.4, 41.34], [1.8, 2.87, 41.21], [1.8, 0.6, 40.62], [3.75, 15.88, 39.2], [1.8, 5.34, 38.61], [3.75, 2.76, 38.49], [1.8, 0.24, 38.36], [1.8, 14.55, 37.77], [1.81, 5.03, 36.37], [1.78, 2.9, 35.66], [3.72, 0.09, 35.21], [1.8, 13.97, 35.55], [3.74, 3.77, 34.99], [1.79, 2.42, 33.4], [1.6, 0.28, 33.03], [2.27, 14.07, 32.05], [3.28, 3.43, 32.2], [3.75, 0.88, 31.61]], "largest_force_eV_per_A": 0.048}, "notes_on_the_results": {"warnings": ["Alone, the slab of SiGe has states deep in its gap, as a face that isn't fully reconstructed does. Its bare levels, the dipole and the work may therefore be far from a real surface's, and so may the line-up where the crystals hardly bond.", "The joined cell has rearranged, moving an atom of Se in Bi₂O₂Se by 1.7 Å, and another search could end elsewhere.", "The crystals have begun to react or mix, and the values include that. These atoms have lost at least half of their shortest bonds to their own crystal, and are bonded to the other: 1 Se of Bi₂O₂Se (from Bi to Si).", "The comparison with measurements had no search of the whole zone, and took every spin–orbit shift from r²SCAN, so it doesn't test how the edges of Bi₂O₂Se are found here."], "why_null": "Values of valence_offset_eV, conduction_offset_eV, interface_dipole_eV and alignment that aren't known to be sound are left out."}, "run_times": ["structure search with the learned potential PET-MAD and D3 (158 atoms): 323 s on 16 vCPUs (AMD EPYC).", "r²SCAN+rVV10 potentials and edges of a bulk crystal in our DFT code, 2 runs (2 to 5 atoms): 3 to 5 s each on 16 vCPUs (AMD EPYC).", "HSE06 band edges of a bulk crystal in our DFT code, 2 runs (2 to 5 atoms): 4 to 6 s each on 16 vCPUs (AMD EPYC).", "r²SCAN+rVV10 relaxation of a slab in our DFT code, 3 runs (78 to 158 atoms): 98 to 900 s each on 16 vCPUs (AMD EPYC, Intel Xeon).", "r²SCAN+rVV10 single point of a slab in our DFT code, 3 runs (78 to 158 atoms): 75 to 383 s each on 16 vCPUs (AMD EPYC).", "HSE06 band edges of SiGe, at listed points and over the zone, in our DFT code (2 atoms): 6 s on 16 vCPUs (AMD EPYC).", "HSE06 band edges of Bi₂O₂Se, at listed points and over the zone, in our DFT code (5 atoms): 14 s on 16 vCPUs (AMD EPYC).", "HSE06 band edges of Bi₂O₂Se over the zone, without and with spin–orbit coupling, each started from r²SCAN, in our DFT code (5 atoms): 34 s on 16 vCPUs (Intel Xeon)."]}